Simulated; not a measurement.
{"series": "Adsorption of the compounds MCl5 on hydroxylated wurtzite ZnO(10-10), with 3.0 terminal OH, 3.0 bridging OH and 3.0 H₂O per nm²", "what_changes": "the central atom M", "about": "These values are gathered from the members' own records, and the series may have further members that aren't given here. A pair of members is compared in the methods that have both. The methods disagree on it if two put it in opposite orders, each by more than any stated margin, and it's otherwise too close to tell if one is within that margin. Signs are counted likewise. A percentage is null where the mean size is within the margin. Agreement between methods doesn't show that they're right.", "quantities": [{"quantity": "adsorption energy, in eV", "methods_and_checks": ["Plane-wave PAW DFT, with one adsorbate in a periodic slab's cell. A learned potential proposed the poses, r²SCAN+rVV10 relaxed the best, and the other functionals took its lowest structure, which they relaxed again on metals and left as it was elsewhere, so another form may be lower in them. Each value is for the lowest structure found in which the adsorbate stays whole, counted from the clean slab and the free adsorbate, and is negative for binding. A member that reacted in every start, or in effect in its lowest structure, is missing. Reactions weren't searched for and no barrier was calculated, so a member with no remark on a lower product may be only metastable too. Members can also differ in their cell, as each one's coverage shows, and unlike surfaces in their slab's thickness and in how fully they're ended."], "members": [{"member": "MoCl5", "note": "0.7 per nm²; Mo bonded to the surface's O at 1.74 Å, hydrogen-bonded, with 2 O–H bonds of the slab opened; the search also met a lower product of a reaction, at -3.31 eV in r²SCAN+rVV10; its class is unchecked against measurements", "r²SCAN+rVV10": -2.9, "rev-vdW-DF2": -2.34, "RPBE-D3": -2.53, "HSE06-D3": -3.04, "ωB97M-V": -3.15}, {"member": "TaCl5", "note": "0.7 per nm²; Ta bonded to the surface's O at 1.82 Å, hydrogen-bonded, with 2 O–H bonds of the slab opened; its class is unchecked against measurements", "r²SCAN+rVV10": -2.58, "rev-vdW-DF2": -2.09, "RPBE-D3": -2.16, "HSE06-D3": -2.71, "ωB97M-V": -2.77}, {"member": "WCl5", "note": "0.7 per nm²; W bonded to the surface's O at 1.77 Å, hydrogen-bonded, with 2 O–H bonds of the slab opened; its class is unchecked against measurements", "r²SCAN+rVV10": -3.05, "rev-vdW-DF2": -2.54, "RPBE-D3": -2.65, "HSE06-D3": -3.21, "ωB97M-V": -3.26}], "agreement": {"margin": 0.05, "all methods": {"on_each_member's_sign": {"agree": 3, "disagree": 0}, "on_each_pair's_order": {"agree": 3, "disagree": 0}}, "rev-vdW-DF2 against r²SCAN+rVV10": {"on_each_member's_sign": {"agree": 3, "disagree": 0}, "on_each_pair's_order": {"agree": 3, "disagree": 0}, "mean_difference": 0.52, "mean_absolute_difference_as_percent_of_the_mean_size": 18.3, "mean_absolute_difference_in_changes_between_members_as_percent_of_their_mean_size": 14.9}, "RPBE-D3 against r²SCAN+rVV10": {"on_each_member's_sign": {"agree": 3, "disagree": 0}, "on_each_pair's_order": {"agree": 3, "disagree": 0}, "mean_difference": 0.397, "mean_absolute_difference_as_percent_of_the_mean_size": 14.0, "mean_absolute_difference_in_changes_between_members_as_percent_of_their_mean_size": 10.6}, "HSE06-D3 against r²SCAN+rVV10": {"on_each_member's_sign": {"agree": 3, "disagree": 0}, "on_each_pair's_order": {"agree": 3, "disagree": 0}, "mean_difference": -0.143, "mean_absolute_difference_as_percent_of_the_mean_size": 5.0, "mean_absolute_difference_in_changes_between_members_as_percent_of_their_mean_size": 6.4}, "ωB97M-V against r²SCAN+rVV10": {"on_each_member's_sign": {"agree": 3, "disagree": 0}, "on_each_pair's_order": {"agree": 3, "disagree": 0}, "mean_difference": -0.217, "mean_absolute_difference_as_percent_of_the_mean_size": 7.6, "mean_absolute_difference_in_changes_between_members_as_percent_of_their_mean_size": 12.8}}}]}